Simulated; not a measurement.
{"property": "the binding of an adsorbed atom to a step, and its effect on the step's energy", "crystal": "hcp Ru", "terrace": "(0001)", "step": "the A step (close-packed, with a square microfacet)", "guest": "B", "series": ["Adsorbed atoms at the A step (close-packed, with a square microfacet) on Ru(0001), by the guest", "B adsorbed at steps, by the surface and its step"], "method": "Plane-wave PAW DFT in VASP 6.6.1, in r²SCAN+rVV10, PBEsol and RPBE, with the datasets B and Ru (made for PBE), a cutoff of 400 eV and 0.3 eV of first-order Methfessel–Paxton smearing, from which the energies are extrapolated to none. In rVV10, b is 11.95. PBEsol relaxed the atoms, keeping their symmetry, until no force passed 0.019 eV/Å, with rough real-space projectors and 5 k-points in the whole zone. Each method's energy is a single point on that structure, stretched to the method's own bulk lattice, on 9 k-points in PBEsol and as dense a mesh in the others. The runs have no spin. There is no spin–orbit, zero-point or thermal term. No reconstruction was tried, though some real faces and edges have one. The slab is a (01-19) vicinal face of 138 atoms, about 5 layers thick with its lowest 69 atoms held, whose terraces are 10.5 Å wide on average, between A and B steps in turn. It has one guest in each 8.1 Å along the steps. All sites share that cell and k-mesh, and the single points have a dipole correction.", "definitions": "The guest was relaxed from 4 hollow, bridge and top sites in the terrace's middle, and from 7 at the step: the hollows beside its edge or its foot, which is the lower terrace's first bare row, and the edge's bridges and tops. Of those starts, 3 were stopped after at most 15 steps, while still moving and over 0.5 eV above the lowest at the same place. Starts that ended alike are listed once, and one that slid to a repeat of a terrace's site nearer to a step is left out, though it can lie lower. Up to three sites at each place, within 0.15 eV of its lowest, then had each method's single point. No vibrations were calculated, so some sites may be saddles. Sites under the surface, at kinks or in place of a host's atom weren't tried, and may lie lower. The binding is the lowest energy in the terrace's middle less the lowest at the step, so a positive one means that the guest gathers at steps. The ratio of occupancies is the Boltzmann factor of that alone, for dilute guests in equilibrium. The change in the step's energy is for moving one guest from the terraces to each 8.1 Å of step. Distances are PBEsol's, with the edge and the terrace's plane taken at the unrelaxed sites, and neighbours' coordinates are along the step, across it towards the lower terrace, and up from the terrace. A change in the work function is from the clean slab's, is converged only to about 0.04 eV, and is left out where a run's density hadn't settled enough for that.", "known_errors": "This method missed our check against 30 observations of whether a guest gathers at steps, which asked it to beat always guessing steps. The sign of r²SCAN+rVV10's binding was right in 27 of the 29 that it was run on, and PBEsol's and RPBE's in 28 of 30, exactly as many as by that guess. Every wrong sign was that of a binding within about 0.06 eV of zero, and r²SCAN+rVV10's for Fe in Pt compared unlike magnetic states. The test is weak: only two of the observed guests stay on terraces, several were seen as rows and not as single atoms, and it doesn't test the binding's size. Those counts are for our usual k-mesh. On a denser one, r²SCAN+rVV10's binding of S on Cu(100) goes from just under zero to 0.02 eV, which makes that sign wrong too. The cell's size is the largest numerical error that we found. In PBEsol tests of guests on Cu, Mo and Ru, terraces about 1.5 times as wide moved the binding by 0.01 to 0.12 eV, which is 5 to 40% of those over 0.1 eV. From five to seven layers, that of Cu in Mo ranged from 0.30 to 0.35 eV. From five to eight, that of In in Cu fell from 0.13 to 0.09 eV, though on a denser k-mesh only from 0.11 to 0.10. Denser meshes moved four guests' bindings by at most 0.02 eV (17%), but that of S on a thinner slab of Cu(100) from 0.03 to 0.06 eV. For 40 guests on Cu and Ag that we chose for their sensitivity to the mesh, one 1.4 times as dense each way as our usual one moved the bindings by a median of 0.03 eV and by at most 0.05 eV, and those over 0.1 eV by 4 to 30%. On Al, a mesh 1.7 times as dense each way as our usual one moved them by up to 0.05 eV, which took that of Ag from 0.25 to 0.20 eV (20%). Relaxing in each method moved those of In and O on Cu, which have no spin, by under 0.01 eV (5%). In r²SCAN+rVV10 it lowered that of Mo in Cu, whose moment differs between methods, by 0.03 eV (19%). Randomly moved starts found no lower site in four cases.", "binding_to_the_step_eV": {"r²SCAN+rVV10": 0.77, "PBEsol": 0.83, "RPBE": 0.71}, "agreement": "The methods agree on its sign, and their range is 15% of their mean.", "lowest_at_the_step": {"r²SCAN+rVV10": "site 3", "PBEsol": "site 3", "RPBE": "site 3"}, "check_of_the_k_mesh": "On the relaxations' mesh, which is about 1.5 times as coarse each way, PBEsol's binding changes by -1 meV (0%), and its energies relative to the terrace by up to 1 meV. The values' own mesh usually errs by much less.", "log10_of_the_ratio_of_the_best_step_site's_occupancy_to_the_best_terrace_site's": {"25 °C": {"r²SCAN+rVV10": 13.0, "PBEsol": 14.0, "RPBE": 12.1}, "200 °C": {"r²SCAN+rVV10": 8.2, "PBEsol": 8.8, "RPBE": 7.6}, "400 °C": {"r²SCAN+rVV10": 5.7, "PBEsol": 6.2, "RPBE": 5.3}}, "change_in_the_step's_energy_at_this_coverage_meV_per_ang": {"r²SCAN+rVV10": -95, "PBEsol": -103, "RPBE": -87}, "clean_A_and_B_steps_mean_energy_from_thicker_slabs_meV_per_ang": {"r²SCAN+rVV10": 229, "PBEsol": 230, "RPBE": 187}, "sites": [{"site": 1, "place": "on the terrace, in an hcp hollow", "nearest_atoms": "3 Ru of the terrace at 2.01 Å", "above_the_terrace's_plane_ang": 1.14, "energy_relative_to_the_lowest_on_the_terrace_eV": {"r²SCAN+rVV10": 0.0, "PBEsol": 0.0, "RPBE": 0.0}, "neighbours_from_the_guest_ang": ["Ru 1.42 0.83 -1.15", "Ru -1.42 0.83 -1.15", "Ru 0.00 -1.66 -1.13", "Ru 0.00 0.00 -3.22"]}, {"site": 2, "place": "on the terrace, in an fcc hollow", "nearest_atoms": "3 Ru of the terrace at 2.02 to 2.03 Å", "above_the_terrace's_plane_ang": 1.21, "energy_above_this_place's_lowest_in_the_relaxations_eV": {"PBEsol": 0.51}}, {"site": 3, "place": "at the step", "nearest_atoms": "2 Ru of the foot at 2.08 Å and 2 Ru of the edge at 2.13 Å", "beyond_the_edge_ang": 1.43, "above_the_edge_ang": -0.57, "energy_relative_to_the_lowest_on_the_terrace_eV": {"r²SCAN+rVV10": -0.77, "PBEsol": -0.83, "RPBE": -0.71}, "neighbours_from_the_guest_ang": ["Ru -1.39 0.16 -1.53", "Ru 1.39 0.16 -1.53", "Ru -1.36 -1.55 0.51", "Ru 1.36 -1.55 0.51", "Ru 0.00 -2.21 -1.54", "Ru 0.00 2.48 -1.59"]}, {"site": 4, "place": "at the step, in an hcp hollow", "nearest_atoms": "1 Ru of the terrace at 2.00 Å and 2 Ru of the edge at 2.01 Å", "beyond_the_edge_ang": -0.72, "above_the_edge_ang": 1.02, "energy_above_this_place's_lowest_in_the_relaxations_eV": {"PBEsol": 0.95}}, {"site": 5, "place": "at the step, in an fcc hollow", "nearest_atoms": "1 Ru of the foot at 2.00 Å and 2 Ru of the terrace at 2.04 Å", "beyond_the_edge_ang": 3.11, "above_the_edge_ang": -0.86, "energy_above_this_place's_lowest_in_the_relaxations_eV": {"PBEsol": 1.31}}, {"site": 6, "place": "at the step, in an fcc hollow", "nearest_atoms": "2 Ru of the terrace at 2.01 Å and 1 Ru of the edge at 2.04 Å", "beyond_the_edge_ang": -1.61, "above_the_edge_ang": 1.2, "energy_above_this_place's_lowest_in_the_relaxations_eV": {"PBEsol": 1.5}}], "clean_slab_in_PBEsol": {"work_function_eV": 4.86, "atom_of_the_terrace": {"neighbours_within_3.1_ang": 9, "filled_d_states'_centre_relative_to_the_Fermi_level_eV": -2.71}, "atom_of_the_foot": {"neighbours_within_3.1_ang": 10, "filled_d_states'_centre_relative_to_the_Fermi_level_eV": -2.84}, "atom_of_the_edge": {"neighbours_within_3.1_ang": 7, "filled_d_states'_centre_relative_to_the_Fermi_level_eV": -2.55}}, "bulk_lattices_ang": {"r²SCAN+rVV10": {"a": 2.701, "c": 4.253}, "PBEsol": {"a": 2.687, "c": 4.235}, "RPBE": {"a": 2.728, "c": 4.299}}, "run_times": ["r²SCAN+rVV10 fit of a bulk lattice, in VASP (2 atoms): 517 s on 16 vCPUs (AMD EPYC).", "PBEsol fit of a bulk lattice, in VASP (2 atoms): 189 s on 16 vCPUs (AMD EPYC).", "RPBE fit of a bulk lattice, in VASP (2 atoms): 158 s on 16 vCPUs (AMD EPYC).", "PBEsol relaxation of a slab, in VASP, 14 runs (46 to 139 atoms): 730 to 6,852 s each on 32 vCPUs (AMD EPYC, Intel Xeon).", "PBEsol relaxation of a slab, in VASP, which ended unfinished, 9 runs (139 atoms): 3,202 to 5,350 s each on 32 vCPUs (AMD EPYC, Intel Xeon).", "PBEsol single point of a slab, in VASP, 6 runs (138 to 139 atoms): 1,288 to 4,815 s each on 32 vCPUs (AMD EPYC).", "r²SCAN+rVV10 single point of a slab, in VASP, 4 runs (139 atoms): 2,796 to 3,369 s each on 32 vCPUs (AMD EPYC, Intel Xeon).", "RPBE single point of a slab, in VASP, 4 runs (139 atoms): 1,597 to 2,568 s each on 32 vCPUs (AMD EPYC)."]}